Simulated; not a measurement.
{"formula": "Ba5Ta2O10", "space_group": "Cmc2_1", "property": "elastic stiffness", "method": {"name": "r²SCAN, from the stresses under small strains with the atoms relaxed, at 0 K", "program": "dft", "known_error": "In our tests of r²SCAN on semiconductors and insulators without moments, the bulk modulus was typically 6% from the measured one (167 crystals), and the shear modulus 4%, mostly too high (57)."}, "notes": ["The values leave out spin–orbit coupling.", "The remaining notes are on the crystal's structure and ground state.", "In a wide-gap oxide of Ti, V, Nb, Ta, Mo or W, the gap in r²SCAN is typically 0 to 15% below the measured edge of absorption, by our tests."], "caution": "Some of these results are doubtful; see the notes after them.", "values": {"bulk_modulus_GPa": null, "shear_modulus_GPa": null, "young_modulus_GPa": null, "poisson_ratio": null, "elastically_stable": null, "elastic_constants_GPa": null, "density_g_per_cm3": 6.88}, "structure": {"cell": {"a": 6.058, "b": 10.594, "c": 18.192}, "sites": [["Ba", "4a", 0, -0.0014, 0], ["Ba", "4a", 0, 0.0067, 0.2686], ["Ba", "4a", 0, 0.3138, 0.1122], ["Ba", "4a", 0, 0.3256, 0.8854], ["Ba", "4a", 0, 0.3442, 0.6567], ["Ta", "4a", 0, 0.3328, 0.4637], ["Ta", "4a", 0, 0.3434, 0.3033], ["O", "4a", 0, 0.0718, 0.1334], ["O", "4a", 0, 0.1941, 0.3734], ["O", "4a", 0, 0.475, 0.5259], ["O", "4a", 0, 0.4863, 0.7651], ["O", "8b", 0.2198, 0.4078, 0.3882], ["O", "8b", 0.2299, 0.2368, 0.5094], ["O", "8b", 0.2389, 0.2851, 0.2451]], "relaxed_in": "r²SCAN", "starting_structure": "a guess, made by putting other elements into another crystal's structure, and relaxing or resizing it with learned potentials"}, "ground_state": {"method": "r²SCAN", "program": "dft", "energy_above_hull_meV_per_atom": 5, "magnetic_order": "none"}, "notes_on_the_results": {"notes": ["A strain of about 1% moves atoms by up to 0.37 Å, too far for the stresses to be taken as linear in it, so there are no reliable elastic constants. The crystal is very soft along that motion, or unstable. Atoms of the site O6, counting that element's sites in the structure's order, move furthest, one of them roughly along [210], under the strain ε₂ = +1%, ε₅ = −1.5% (x along a and y in the plane of a and b).", "A linear fit to the stresses all the same gives, in GPa, C₁₁ = 112, C₁₂ = 43.1, C₁₃ = 52.5, C₂₂ = 104, C₂₃ = 50.0, C₃₃ = 203, C₄₄ = 34.1, C₅₅ = 41.4, C₆₆ = 33.0 (atoms relaxed under strains of about 1%, x along a and y in the plane of a and b). Hill's mean of those gives a bulk modulus of 75.4 GPa and a shear modulus of 38.7 GPa. These numbers may be far off, and don't count as results."]}, "run_times": {"this_property": ["r²SCAN relaxation in a fixed cell for the elastic constants, 6 runs (34 atoms, 30 k-points): from 72 s to 1.8 min (both of those: 8 steps) on 16 vCPUs (AMD EPYC), summing to 9.3 min."]}}